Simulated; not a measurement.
{"material": "Fm-3m ThSe(100) on Cmc2₁ Mg₂PN₃(100)", "family": "metals on semiconductors and insulators", "design": {"substrate": "Mg2PN3", "film": "ThSe", "fit": 1}, "method": "One abrupt interface between two stoichiometric slabs in vacuum, at 0 K, with the film strained to the substrate. Indices are on the axes of each space group's standard setting. Each crystal was relaxed beforehand in r²SCAN+rVV10 in VASP. The learned potential PET-MAD ranked its faces and endings, and with D3 chose the arrangement, and but for magnetic metals and some other magnets set the film's thinning and inner displacements and each slab's far face, which DFT holds as they are. r²SCAN+rVV10 in our DFT code (PAW, 480 eV, dipole correction) relaxed up to 6 Å on each side of the interface, and the same atoms of each slab alone, for up to three pairs of endings. The values are those of the pair with the highest work of separation less the cost of its two cuts, which is the potential's less what the bare slabs gain in DFT. Band edges are those of the unstrained bulk crystals in HSE06, plus any spin–orbit shift from r²SCAN in VASP, lined up by the atoms' potentials in each slab's middle, and followed to the interface along any field there.", "check_against_measurements": {"summary": "The barriers were compared with published measurements on 249 pairs, whatever face was measured and with a pair's two barriers related by its measured gap, and were 0.45 eV off for electrons and 0.53 for holes (root mean square), with the largest misses on wide gaps. Their differences between two substrates under one metal beat predicting none, though for electrons only narrowly without the gaps of over 5 eV, but those between two metals on one substrate didn't: they were 0.44 eV off against 0.38, though 70% of those measured at 0.2 eV or more had the right sign. The works were compared with those of 62 pairs, mostly from liquid drops on ceramics or glass and then raised by 28% (the median by which the solid metals' calculated surface energies exceed their liquids' measured surface tensions), and were 0.76 J/m² too high on average, most of all on nitrides, SiC and diamond, and their differences were worse than predicting none (1.04 against 0.54 J/m²). The dipole is unchecked. Where two metals' barriers were calculated to differ by 0.65 eV or more, the measured difference was typically a third of that, so a ranking of metals is the calculation's, and may not hold in real contacts. The 25 electron barriers that were calculated at 0.6 eV or less, with 1.5 eV or more for holes, were 0.5 eV too low on average. About a fifth of the library was added after this comparison: most of its magnets, ordered alloys and semimetals, every crystal of over 24 atoms, and those with Pr, Nd or a noble gas. Eleven electron barriers with those metals, seven of them Cr's, were then 0.77 eV off, or 0.43 without Cr on BN, which was 2.2 eV too low. Three more were stopped unfinished.", "properties": {"electron barrier": {"bar": "missed, with an error in a change of substrate of 0.63 eV, against a bar of 0.40 and 1.31 for predicting no change", "least_change_taken_as_resolved": "0.65 eV"}, "hole barrier": {"bar": "missed, with an error in a change of substrate of 0.80 eV, against a bar of 0.40 and 1.71 for predicting no change", "least_change_taken_as_resolved": "0.8 eV"}}, "failed": {"a barrier's change between two metals on one substrate": "an error of 0.44 eV, against a bar of 0.40 and 0.38 for predicting no change", "work of separation": "an error in a change of 1.04 J/m², against a bar of 0.45 and 0.54 for predicting no change"}}, "known_limit": "Against measurements of liquid metals on crystals with a gap, this method's works of separation did worse than predicting no change. They are those of ideal, clean faces, and can be many times the measured ones, above all on diamond, SiC and nitrides.", "warnings": ["Nothing tests how far the two crystals would react in time, or whether this interface could be grown. Other faces, endings or oxygen contents can give very different values."], "caution": "Some of these results are doubtful; see the notes after them.", "substrate": {"formula": "Mg2PN3", "space_group": "Cmc2_1", "lattice_lengths_A": [9.699, 5.637, 4.687], "face": "(100)", "cells_in_the_ending": 1, "outer_planes_before_relaxing": "Mg₂N₂, P₂N₂ at 1.6 Å, Mg₂N₂ at 3.1 Å", "on_the_relaxed_bare_face": "each element's outermost atom lies at a depth of 0.0 Å for Mg, 0.1 Å for N and 1.5 Å for P", "hse06_gap_eV": 5.15, "r2scan_rvv10_gap_without_spin_orbit_coupling_eV": 4.32, "spin_orbit_coupling_included": false, "bare_ionisation_energy_eV": 4.45, "bare_electron_affinity_eV": -0.7}, "film": {"formula": "ThSe", "space_group": "Fm-3m", "lattice_lengths_A": [5.926, 5.926, 5.926], "face": "(100)", "cells_in_the_ending": 1, "outer_planes_before_relaxing": "ThSe, ThSe at 3.0 Å", "on_the_relaxed_bare_face": "each element's outermost atom lies at a depth of 0.0 Å for Se and 0.6 Å for Th", "note": "The lattice lengths are the unstrained crystal's, and the bare levels the strained film's.", "bare_work_function_eV": 2.74}, "fit": "6 cells of ThSe(100) on 4 of Mg₂PN₃(100), with [03-1] along [001], in 105.7 Å² and 240 atoms; the film is strained by +4.4% and −3.9% in the plane and +0.2% along its normal", "values": {"electron_barrier_eV": 2.32, "hole_barrier_eV": 2.83, "work_of_separation_J_per_m2": 0.74, "shortest_distance_across_A": 2.44, "interface_dipole_eV": 1.12}, "standard_errors": {}, "definitions": {"electron_barrier_eV": "The substrate's conduction edge less the Fermi level.", "hole_barrier_eV": "The Fermi level less the substrate's valence edge.", "work_of_separation_J_per_m2": "The energy to part the interface into two relaxed slabs, with the film still strained.", "shortest_distance_across_A": "The shortest distance between an atom of the substrate and one of the film.", "interface_dipole_eV": "How far joining raises the film's levels against the substrate's, from where a common vacuum level puts them."}, "search": ["the learned potential PET-MAD, with D3's dispersion, relaxed 32 placings, and has a work of separation of 0.65 J/m² for this one", "Mg₂PN₃ ends, before relaxing and in one cell of its face, in Mg₂N₂, P₂N₂ at 1.6 Å, Mg₂N₂ at 3.1 Å", "ThSe ends, before relaxing and in one cell of its face, in ThSe, ThSe at 3.0 Å"], "other_endings": [], "bonding": "shortest distance across 2.44 Å (Th–N, the film's atom first); contacts within 1.17 times their covalent radii and 0.7 Å of both atoms' shortest: Th–N 4.7 per nm² at 2.44–3.24 Å, Se–Mg 3.8 per nm² at 2.53–3.02 Å, Th–Mg 8.5 per nm² at 3.10–3.90 Å", "structure": {"cell_A": [[-9.373, 0.0, 0.0], [-4.687, -11.274, 0.0], [0.0, 0.0, 43.2]], "symbols": "Mg Mg N N P P N N N N Mg Mg Mg Mg N N P P N N N N Mg Mg Mg Mg N N P P N N N N Mg Mg Mg Mg N N P P N N N N Mg Mg Mg Mg N N P P N N N N Mg Mg Mg Mg N N P P N N N N Mg Mg Mg Mg N N P P N N N N Mg Mg Mg Mg N N P P N N N N Mg Mg Mg Mg N N P P N N N N Mg Mg Mg Mg N N P P N N N N Mg Mg Mg Mg N N P P N N N N Mg Mg Mg Mg N N P P N N N N Mg Mg Mg Mg N N P P N N N N Mg Mg Mg Mg N N P P N N N N Mg Mg Mg Mg N N P P N N N N Mg Mg Mg Mg N N P P N N N N Mg Mg Th Se Th Se Th Se Th Se Th Se Th Se Th Se Th Se Th Se Th Se Th Se Th Se Th Se Th Se Th Se Th Se Th Se Th Se Th Se Th Se Th Se Th Se Th Se Th Se", "substrate_atoms": 192, "positions_from_the_learned_potential_A": [[-6.99, -3.74, 6.83], [-4.65, -1.89, 6.83], [-4.9, -3.91, 6.94], [-7.24, -1.73, 6.94], [-6.93, -0.93, 8.31], [-9.27, -4.7, 8.3], [-5.26, -0.61, 8.33], [-7.6, -5.02, 8.33], [-7.26, -1.71, 9.69], [-4.92, -3.92, 9.69], [-4.7, -1.88, 9.92], [-7.04, -3.76, 9.92], [-7.04, -0.94, 11.6], [-4.69, -4.7, 11.6], [-4.92, -1.11, 11.82], [-7.27, -4.53, 11.82], [-6.93, -3.73, 13.18], [-9.27, -1.91, 13.18], [-5.27, -3.44, 13.18], [-7.61, -2.2, 13.18], [-7.27, -4.53, 14.54], [-4.92, -1.11, 14.54], [-4.69, -4.7, 14.77], [-7.04, -0.94, 14.77], [-7.04, -3.75, 16.44], [-4.69, -1.88, 16.44], [-4.92, -3.93, 16.67], [-7.27, -1.71, 16.67], [-6.93, -0.91, 18.03], [-9.27, -4.72, 18.03], [-5.27, -0.62, 18.03], [-7.61, -5.02, 18.03], [-7.27, -1.71, 19.39], [-4.92, -3.93, 19.39], [-4.67, -1.88, 19.59], [-7.04, -3.77, 19.63], [-6.93, -0.82, 21.15], [-4.69, -4.74, 21.24], [-4.85, -1.01, 21.48], [-7.27, -4.65, 21.55], [-6.93, -3.65, 22.77], [-9.23, -1.82, 22.61], [-5.26, -3.43, 22.74], [-7.59, -2.15, 22.52], [-7.3, -4.15, 24.28], [-5.27, -1.2, 24.18], [-4.37, -4.57, 24.31], [-7.3, -0.65, 24.03], [-2.31, -3.74, 6.83], [-9.34, -1.89, 6.83], [-9.59, -3.91, 6.94], [-2.56, -1.73, 6.94], [-2.24, -0.93, 8.31], [-4.58, -4.7, 8.3], [-0.57, -0.61, 8.33], [-2.92, -5.02, 8.33], [-2.58, -1.71, 9.69], [-9.6, -3.92, 9.69], [-9.38, -1.88, 9.92], [-2.35, -3.76, 9.92], [-2.35, -0.94, 11.6], [-9.38, -4.7, 11.6], [-9.61, -1.11, 11.82], [-2.58, -4.53, 11.82], [-2.24, -3.73, 13.18], [-4.59, -1.91, 13.18], [-9.95, -3.44, 13.18], [-2.92, -2.2, 13.18], [-2.58, -4.53, 14.54], [-9.61, -1.11, 14.54], [-9.38, -4.7, 14.77], [-2.35, -0.94, 14.77], [-2.35, -3.75, 16.44], [-9.38, -1.88, 16.44], [-9.61, -3.93, 16.67], [-2.58, -1.71, 16.67], [-2.24, -0.91, 18.03], [-4.59, -4.72, 18.03], [-0.58, -0.62, 18.03], [-2.92, -5.02, 18.03], [-2.58, -1.71, 19.39], [-9.61, -3.93, 19.39], [-9.38, -1.88, 19.55], [-2.34, -3.75, 19.6], [-2.42, -0.87, 21.27], [-9.37, -4.77, 21.25], [-9.69, -1.01, 21.32], [-2.59, -4.54, 21.49], [-2.18, -3.7, 22.8], [-4.65, -1.88, 22.85], [-9.92, -3.34, 22.68], [-2.96, -2.19, 22.9], [-2.3, -4.49, 24.21], [-9.4, -0.99, 23.97], [-9.39, -4.53, 24.35], [-2.04, -1.15, 24.38], [-6.99, -9.38, 6.83], [-4.65, -7.53, 6.83], [-4.9, -9.54, 6.94], [-7.24, -7.36, 6.94], [-6.93, -6.57, 8.31], [-9.27, -10.34, 8.3], [-5.26, -6.25, 8.33], [-7.6, -10.66, 8.33], [-7.26, -7.35, 9.69], [-4.92, -9.56, 9.69], [-4.7, -7.51, 9.92], [-7.04, -9.4, 9.92], [-7.04, -6.57, 11.6], [-4.69, -10.34, 11.6], [-4.92, -6.75, 11.82], [-7.27, -10.16, 11.82], [-6.93, -9.37, 13.18], [-9.27, -7.54, 13.18], [-5.27, -9.08, 13.18], [-7.61, -7.84, 13.18], [-7.27, -10.16, 14.54], [-4.92, -6.75, 14.54], [-4.69, -10.34, 14.77], [-7.04, -6.57, 14.77], [-7.04, -9.39, 16.44], [-4.69, -7.52, 16.44], [-4.92, -9.56, 16.67], [-7.27, -7.35, 16.67], [-6.93, -6.55, 18.03], [-9.27, -10.36, 18.03], [-5.27, -6.26, 18.03], [-7.61, -10.65, 18.03], [-7.27, -7.35, 19.39], [-4.92, -9.56, 19.39], [-4.7, -7.52, 19.61], [-7.03, -9.39, 19.59], [-7.01, -6.68, 21.32], [-4.73, -10.26, 21.35], [-4.9, -6.77, 21.54], [-7.24, -10.08, 21.51], [-6.9, -9.39, 22.94], [-9.22, -7.54, 22.99], [-5.26, -9.0, 23.0], [-7.58, -7.87, 23.0], [-7.2, -10.39, 24.2], [-4.98, -6.52, 24.29], [-4.92, -10.3, 24.54], [-7.11, -6.33, 24.43], [-11.68, -9.38, 6.83], [-9.34, -7.53, 6.83], [-9.59, -9.54, 6.94], [-11.93, -7.36, 6.94], [-11.61, -6.57, 8.31], [-4.58, -10.34, 8.3], [-9.95, -6.25, 8.33], [-12.29, -10.66, 8.33], [-11.95, -7.35, 9.69], [-9.6, -9.56, 9.69], [-9.38, -7.51, 9.92], [-11.73, -9.4, 9.92], [-11.72, -6.57, 11.6], [-9.38, -10.34, 11.6], [-9.61, -6.75, 11.82], [-11.95, -10.16, 11.82], [-11.62, -9.37, 13.18], [-4.59, -7.54, 13.18], [-9.95, -9.08, 13.18], [-12.3, -7.84, 13.18], [-11.95, -10.16, 14.54], [-9.61, -6.75, 14.54], [-9.38, -10.34, 14.77], [-11.72, -6.57, 14.77], [-11.72, -9.39, 16.44], [-9.38, -7.52, 16.44], [-9.61, -9.56, 16.67], [-11.95, -7.35, 16.67], [-11.62, -6.55, 18.03], [-4.59, -10.36, 18.03], [-9.95, -6.26, 18.03], [-12.3, -10.65, 18.03], [-11.95, -7.35, 19.39], [-9.61, -9.56, 19.39], [-9.38, -7.52, 19.61], [-11.74, -9.39, 19.64], [-11.74, -6.61, 21.32], [-9.36, -10.21, 21.36], [-9.62, -6.84, 21.57], [-11.97, -10.13, 21.74], [-11.66, -9.26, 23.1], [-4.61, -7.44, 23.0], [-9.97, -9.06, 23.12], [-12.29, -7.72, 23.02], [-12.12, -9.92, 24.54], [-9.4, -6.62, 24.31], [-9.25, -10.55, 24.48], [-11.47, -6.49, 24.46], [-3.51, -3.1, 35.76], [-2.34, -0.28, 36.37], [-2.33, -0.24, 33.27], [-3.5, -3.05, 32.9], [-3.54, -3.16, 29.86], [-2.39, -0.35, 30.35], [-2.24, -0.14, 27.48], [-3.81, -3.07, 26.85], [-7.42, -4.98, 35.76], [-6.25, -2.16, 36.37], [-6.23, -2.12, 33.27], [-7.4, -4.93, 32.9], [-7.33, -4.72, 29.9], [-6.17, -1.94, 30.02], [-6.58, -2.89, 26.24], [-7.88, -5.31, 27.06], [-11.32, -6.86, 35.76], [-10.15, -4.04, 36.37], [-10.14, -4.0, 33.27], [-11.31, -6.81, 32.9], [-11.38, -7.03, 29.95], [-10.19, -4.19, 30.27], [-10.44, -3.69, 27.37], [-11.43, -6.61, 27.02], [-5.86, -8.74, 35.76], [-4.69, -5.92, 36.37], [-4.67, -5.88, 33.27], [-5.84, -8.69, 32.9], [-5.91, -8.78, 29.82], [-4.71, -5.95, 30.2], [-4.94, -6.04, 27.22], [-5.85, -8.77, 26.75], [-9.76, -10.62, 35.76], [-8.59, -7.8, 36.37], [-8.58, -7.75, 33.27], [-9.75, -10.57, 32.9], [-9.69, -10.36, 29.95], [-8.51, -7.54, 30.22], [-8.79, -8.05, 27.3], [-9.78, -10.96, 27.04], [-8.98, -1.22, 35.76], [-12.5, -9.68, 36.37], [-12.48, -9.63, 33.27], [-8.97, -1.18, 32.9], [-9.05, -1.37, 29.92], [-12.57, -9.82, 30.12], [-12.3, -9.53, 27.05], [-8.77, -1.06, 26.99]], "relaxed_positions_A": [[-6.99, -3.74, 6.83], [-4.65, -1.89, 6.83], [-4.9, -3.91, 6.94], [-7.24, -1.73, 6.94], [-6.93, -0.93, 8.31], [-9.27, -4.7, 8.3], [-5.26, -0.61, 8.33], [-7.6, -5.02, 8.33], [-7.26, -1.71, 9.69], [-4.92, -3.92, 9.69], [-4.7, -1.88, 9.92], [-7.04, -3.76, 9.92], [-7.04, -0.94, 11.6], [-4.69, -4.7, 11.6], [-4.92, -1.11, 11.82], [-7.27, -4.53, 11.82], [-6.93, -3.73, 13.18], [-9.27, -1.91, 13.18], [-5.27, -3.44, 13.18], [-7.61, -2.2, 13.18], [-7.27, -4.53, 14.54], [-4.92, -1.11, 14.54], [-4.69, -4.7, 14.77], [-7.04, -0.94, 14.77], [-7.04, -3.75, 16.44], [-4.69, -1.88, 16.44], [-4.92, -3.93, 16.67], [-7.27, -1.71, 16.67], [-6.93, -0.91, 18.03], [-9.27, -4.72, 18.03], [-5.27, -0.62, 18.03], [-7.61, -5.02, 18.03], [-7.27, -1.71, 19.39], [-4.92, -3.93, 19.39], [-4.67, -1.88, 19.61], [-7.05, -3.77, 19.64], [-6.93, -0.82, 21.16], [-4.69, -4.75, 21.26], [-4.85, -1.01, 21.5], [-7.27, -4.64, 21.53], [-6.92, -3.66, 22.76], [-9.24, -1.83, 22.64], [-5.25, -3.44, 22.74], [-7.59, -2.16, 22.51], [-7.3, -4.17, 24.25], [-5.3, -1.23, 24.2], [-4.41, -4.57, 24.37], [-7.33, -0.61, 24.01], [-2.31, -3.74, 6.83], [-9.34, -1.89, 6.83], [-9.59, -3.91, 6.94], [-2.56, -1.73, 6.94], [-2.24, -0.93, 8.31], [-4.58, -4.7, 8.3], [-0.57, -0.61, 8.33], [-2.92, -5.02, 8.33], [-2.58, -1.71, 9.69], [-9.6, -3.92, 9.69], [-9.38, -1.88, 9.92], [-2.35, -3.76, 9.92], [-2.35, -0.94, 11.6], [-9.38, -4.7, 11.6], [-9.61, -1.11, 11.82], [-2.58, -4.53, 11.82], [-2.24, -3.73, 13.18], [-4.59, -1.91, 13.18], [-9.95, -3.44, 13.18], [-2.92, -2.2, 13.18], [-2.58, -4.53, 14.54], [-9.61, -1.11, 14.54], [-9.38, -4.7, 14.77], [-2.35, -0.94, 14.77], [-2.35, -3.75, 16.44], [-9.38, -1.88, 16.44], [-9.61, -3.93, 16.67], [-2.58, -1.71, 16.67], [-2.24, -0.91, 18.03], [-4.59, -4.72, 18.03], [-0.58, -0.62, 18.03], [-2.92, -5.02, 18.03], [-2.58, -1.71, 19.39], [-9.61, -3.93, 19.39], [-9.39, -1.88, 19.57], [-2.35, -3.75, 19.62], [-2.43, -0.87, 21.3], [-9.37, -4.78, 21.27], [-9.7, -1.02, 21.34], [-2.6, -4.54, 21.51], [-2.19, -3.7, 22.83], [-4.65, -1.89, 22.86], [-9.93, -3.36, 22.7], [-2.97, -2.19, 22.91], [-2.31, -4.48, 24.25], [-9.4, -1.01, 24.0], [-9.38, -4.53, 24.38], [-2.03, -1.21, 24.46], [-6.99, -9.38, 6.83], [-4.65, -7.53, 6.83], [-4.9, -9.54, 6.94], [-7.24, -7.36, 6.94], [-6.93, -6.57, 8.31], [-9.27, -10.34, 8.3], [-5.26, -6.25, 8.33], [-7.6, -10.66, 8.33], [-7.26, -7.35, 9.69], [-4.92, -9.56, 9.69], [-4.7, -7.51, 9.92], [-7.04, -9.4, 9.92], [-7.04, -6.57, 11.6], [-4.69, -10.34, 11.6], [-4.92, -6.75, 11.82], [-7.27, -10.16, 11.82], [-6.93, -9.37, 13.18], [-9.27, -7.54, 13.18], [-5.27, -9.08, 13.18], [-7.61, -7.84, 13.18], [-7.27, -10.16, 14.54], [-4.92, -6.75, 14.54], [-4.69, -10.34, 14.77], [-7.04, -6.57, 14.77], [-7.04, -9.39, 16.44], [-4.69, -7.52, 16.44], [-4.92, -9.56, 16.67], [-7.27, -7.35, 16.67], [-6.93, -6.55, 18.03], [-9.27, -10.36, 18.03], [-5.27, -6.26, 18.03], [-7.61, -10.65, 18.03], [-7.27, -7.35, 19.39], [-4.92, -9.56, 19.39], [-4.7, -7.52, 19.62], [-7.04, -9.39, 19.61], [-7.02, -6.68, 21.34], [-4.74, -10.27, 21.36], [-4.9, -6.79, 21.53], [-7.26, -10.07, 21.52], [-6.91, -9.4, 22.96], [-9.22, -7.55, 23.03], [-5.27, -9.01, 23.0], [-7.58, -7.86, 23.02], [-7.19, -10.41, 24.21], [-4.98, -6.52, 24.27], [-4.95, -10.3, 24.55], [-7.08, -6.33, 24.47], [-11.68, -9.38, 6.83], [-9.34, -7.53, 6.83], [-9.59, -9.54, 6.94], [-11.93, -7.36, 6.94], [-11.61, -6.57, 8.31], [-4.58, -10.34, 8.3], [-9.95, -6.25, 8.33], [-12.29, -10.66, 8.33], [-11.95, -7.35, 9.69], [-9.6, -9.56, 9.69], [-9.38, -7.51, 9.92], [-11.73, -9.4, 9.92], [-11.72, -6.57, 11.6], [-9.38, -10.34, 11.6], [-9.61, -6.75, 11.82], [-11.95, -10.16, 11.82], [-11.62, -9.37, 13.18], [-4.59, -7.54, 13.18], [-9.95, -9.08, 13.18], [-12.3, -7.84, 13.18], [-11.95, -10.16, 14.54], [-9.61, -6.75, 14.54], [-9.38, -10.34, 14.77], [-11.72, -6.57, 14.77], [-11.72, -9.39, 16.44], [-9.38, -7.52, 16.44], [-9.61, -9.56, 16.67], [-11.95, -7.35, 16.67], [-11.62, -6.55, 18.03], [-4.59, -10.36, 18.03], [-9.95, -6.26, 18.03], [-12.3, -10.65, 18.03], [-11.95, -7.35, 19.39], [-9.61, -9.56, 19.39], [-9.39, -7.52, 19.63], [-11.75, -9.38, 19.66], [-11.75, -6.6, 21.33], [-9.38, -10.21, 21.38], [-9.61, -6.84, 21.6], [-11.95, -10.12, 21.75], [-11.67, -9.25, 23.13], [-4.61, -7.45, 23.0], [-9.97, -9.07, 23.16], [-12.29, -7.71, 23.03], [-12.16, -9.91, 24.54], [-9.39, -6.63, 24.35], [-9.25, -10.57, 24.52], [-11.49, -6.49, 24.5], [-3.64, -3.07, 35.77], [-2.47, -0.25, 36.38], [-2.45, -0.21, 33.28], [-3.62, -3.02, 32.92], [-3.65, -3.1, 29.92], [-2.51, -0.27, 30.32], [-2.3, -0.01, 27.43], [-3.85, -2.89, 26.96], [-7.54, -4.95, 35.77], [-6.37, -2.13, 36.38], [-6.36, -2.08, 33.28], [-7.53, -4.9, 32.92], [-7.5, -4.85, 29.99], [-6.33, -1.99, 30.13], [-6.55, -2.76, 26.1], [-7.87, -5.1, 27.11], [-11.45, -6.83, 35.77], [-10.28, -4.01, 36.38], [-10.26, -3.96, 33.28], [-11.43, -6.78, 32.92], [-11.48, -6.84, 29.98], [-10.25, -4.0, 30.27], [-10.55, -3.71, 27.32], [-11.52, -6.69, 27.02], [-5.98, -8.71, 35.77], [-4.81, -5.89, 36.38], [-4.79, -5.84, 33.28], [-5.96, -8.66, 32.92], [-5.97, -8.68, 29.9], [-4.82, -5.86, 30.26], [-4.97, -5.95, 27.28], [-5.95, -8.63, 26.81], [-9.88, -10.59, 35.77], [-8.72, -7.77, 36.38], [-8.7, -7.72, 33.28], [-9.87, -10.54, 32.92], [-9.83, -10.38, 29.99], [-8.67, -7.61, 30.26], [-8.81, -7.82, 27.31], [-9.83, -10.71, 27.05], [-9.1, -1.19, 35.77], [-12.62, -9.64, 36.38], [-12.6, -9.6, 33.28], [-9.09, -1.14, 32.92], [-9.12, -1.14, 29.98], [-12.63, -9.64, 30.19], [-12.48, -9.57, 27.13], [-8.88, -1.12, 27.05]], "largest_force_eV_per_A": 0.123}, "notes_on_the_results": {"warnings": ["The joined cell has rearranged, moving an atom of Th in ThSe by 1.2 Å, and another search could end elsewhere."]}, "run_times": ["structure search with the learned potential PET-MAD and D3 (240 atoms): 906 s on 16 vCPUs (AMD EPYC).", "r²SCAN+rVV10 potentials and edges of a bulk crystal in our DFT code (12 atoms): 14 s on 16 vCPUs (Intel Xeon).", "HSE06 band edges of a bulk crystal in our DFT code (12 atoms): 14 s on 16 vCPUs (AMD EPYC).", "r²SCAN+rVV10 relaxation of a slab in our DFT code, 3 runs (48 to 240 atoms): 90 to 2,103 s each on 16 vCPUs (AMD EPYC, Intel Xeon).", "r²SCAN+rVV10 single point of a slab in our DFT code (240 atoms): 436 s on 60 vCPUs (Intel Xeon).", "r²SCAN+rVV10 single point of a slab in our DFT code, 2 runs (48 to 192 atoms): 79 to 164 s each on 16 vCPUs (AMD EPYC)."]}